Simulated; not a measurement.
{"material": "P2₁/c GeS₂(001) on P-3m1 La₂O₃(0001)", "family": "junctions of semiconductors and insulators", "design": {"substrate": "La2O3", "film": "GeS2", "fit": 1}, "method": "One abrupt interface between two stoichiometric slabs in vacuum, at 0 K, with the film strained to the substrate. Indices are on the axes of each space group's standard setting. Each crystal was relaxed beforehand in r²SCAN+rVV10 in VASP. The learned potential PET-MAD ranked its faces and endings, and with D3 chose the arrangement, and but for magnetic metals and some other magnets set the film's thinning and inner displacements and each slab's far face, which DFT holds as they are. r²SCAN+rVV10 in our DFT code (PAW, 480 eV, dipole correction) relaxed up to 6 Å on each side of the interface, and the same atoms of each slab alone, for up to three pairs of endings. The values are those of the pair with the highest work of separation less the cost of its two cuts, which is the potential's less what the bare slabs gain in DFT. Band edges are those of the unstrained bulk crystals in HSE06, plus any spin–orbit shift from r²SCAN in VASP, lined up by the atoms' potentials in each slab's middle, and followed to the interface along any field there.", "check_against_measurements": {"summary": "The valence offsets were compared with published measurements on 103 pairs, whatever face was measured, and the conduction offsets on 40, many of them derived from measured gaps. They were 0.91 and 0.93 eV off (root mean square). Half of the valence offsets were within 0.38 eV, but 19 missed by over 1 eV, and the worst by 3.9 eV. Sorted afterwards, those with a face that is said to be made neutral by a partly filled plane, or with a warning of a field, did no better than predicting no change, and those with a gap of over 6 eV were about 1.2 eV off. The work and the dipole are unchecked. About a fifth of the library was added after this comparison: most of its magnets, ordered alloys and semimetals, every crystal of over 24 atoms, and those with Pr, Nd or a noble gas.", "properties": {"valence offset": {"bar": "missed, with a mean error in a change of 0.92 eV, against a bar of 0.35 and 1.76 for predicting no change", "least_change_taken_as_resolved": "0.95 eV"}, "conduction offset": {"bar": "missed, with a mean error in a change of 0.70 eV, against a bar of 0.35 and 1.42 for predicting no change", "least_change_taken_as_resolved": "0.95 eV"}}}, "warnings": ["Only those faces of GeS₂ that have small cells were tried, so it may have one of lower energy.", "Nothing tests how far the two crystals would react in time, or whether this interface could be grown. Other faces, endings or oxygen contents can give very different values."], "substrate": {"formula": "La2O3", "space_group": "P-3m1", "lattice_lengths_A": [3.924, 3.924, 6.077], "face": "(0001)", "cells_in_the_ending": 1, "outer_planes_before_relaxing": "O, La at 0.7 Å, O at 2.1 Å", "on_the_relaxed_bare_face": "each element's outermost atom lies at a depth of 0.0 Å for O and 0.6 Å for La", "hse06_gap_eV": 5.27, "r2scan_rvv10_gap_without_spin_orbit_coupling_eV": 4.18, "spin_orbit_coupling_included": true, "bare_ionisation_energy_eV": 6.37, "bare_electron_affinity_eV": 1.09}, "film": {"formula": "GeS2", "space_group": "P2_1/c", "lattice_lengths_A": [6.717, 16.117, 11.461], "face": "(001)", "cells_in_the_ending": 1, "outer_planes_before_relaxing": "S₅, S at 0.5 Å, Ge₄S₂ at 1.3 Å, Ge₄S₂ at 2.2 Å", "on_the_relaxed_bare_face": "each element's outermost atom lies at a depth of 0.0 Å for S and 1.2 Å for Ge", "note": "The lattice lengths are the unstrained crystal's, and the bare levels the strained film's.", "hse06_gap_eV": 3.46, "r2scan_rvv10_gap_without_spin_orbit_coupling_eV": 2.72, "spin_orbit_coupling_included": true, "bare_ionisation_energy_eV": 7.1, "bare_electron_affinity_eV": 3.64}, "fit": "1 cell of GeS₂(001) on 8 of La₂O₃(0001), with [100] along [1-100], in 106.7 Å² and 216 atoms; the film is strained by +1.2% and −2.6% in the plane and +0.5% along its normal", "values": {"valence_offset_eV": -0.29, "conduction_offset_eV": -2.11, "work_of_separation_J_per_m2": 0.44, "shortest_distance_across_A": 1.86, "interface_dipole_eV": 0.44, "alignment": "staggered (type II), with the lower conduction edge in GeS₂ and the higher valence edge in La₂O₃"}, "standard_errors": {}, "definitions": {"valence_offset_eV": "The film's valence edge less the substrate's.", "conduction_offset_eV": "The film's conduction edge less the substrate's.", "work_of_separation_J_per_m2": "The energy to part the interface into two relaxed slabs, with the film still strained.", "shortest_distance_across_A": "The shortest distance between an atom of the substrate and one of the film.", "interface_dipole_eV": "How far joining raises the film's levels against the substrate's, from where a common vacuum level puts them."}, "search": ["the learned potential PET-MAD, with D3's dispersion, relaxed 32 placings, and has a work of separation of 0.56 J/m² for this one", "La₂O₃ ends, before relaxing and in one cell of its face, in O, La at 0.7 Å, O at 2.1 Å", "GeS₂ ends, before relaxing and in one cell of its face, in S₅, S at 0.5 Å, Ge₄S₂ at 1.3 Å, Ge₄S₂ at 2.2 Å"], "other_endings": [], "bonding": "shortest distance across 1.86 Å (Ge–O, the film's atom first); contacts within 1.17 times their covalent radii and 0.7 Å of both atoms' shortest: Ge–O 0.9 per nm² at 1.86 Å, S–La 7.5 per nm² at 3.23–3.57 Å", "structure": {"cell_A": [[0.0, 6.797, 0.0], [-15.696, 0.0, 0.0], [0.0, 0.0, 53.76]], "symbols": "O La O La O O La O La O O La O La O O La O La O O La O La O O La O La O O La O La O O La O La O O La O La O O La O La O O La O La O O La O La O O La O La O O La O La O O La O La O O La O La O O La O La O O La O La O O La O La O O La O La O O La O La O O La O La O O La O La O O La O La O S S S S S S S Ge S Ge Ge Ge Ge Ge Ge S Ge S S S S S S S S S S S S S S Ge S Ge Ge Ge Ge Ge Ge S Ge S S S S S S S S S S S S S S Ge S Ge Ge Ge Ge Ge Ge S Ge S S S S S S S S S S S S S S Ge S Ge Ge Ge Ge Ge Ge S Ge S S S S S S S", "substrate_atoms": 120, "positions_from_the_learned_potential_A": [[-11.77, 2.26, 7.24], [-9.81, 1.13, 7.86], [-11.77, 0.01, 9.4], [-11.78, 2.26, 10.89], [-9.81, 1.13, 11.57], [-11.77, 2.27, 13.33], [-9.81, 1.13, 13.99], [-11.77, 0.0, 15.48], [-11.77, 2.27, 16.97], [-9.81, 1.13, 17.63], [-11.77, 2.2, 19.34], [-9.81, 1.09, 20.08], [-11.7, 6.64, 21.6], [-11.79, 2.31, 23.12], [-9.8, 1.18, 23.74], [-13.74, 5.66, 7.24], [-11.78, 4.53, 7.86], [-13.73, 3.4, 9.4], [-13.74, 5.66, 10.89], [-11.77, 4.53, 11.57], [-13.73, 5.66, 13.33], [-11.77, 4.53, 13.99], [-13.73, 3.4, 15.48], [-13.73, 5.66, 16.97], [-11.77, 4.53, 17.63], [-13.76, 5.68, 19.46], [-11.74, 4.48, 20.06], [-13.39, 3.34, 21.5], [-13.59, 5.62, 22.99], [-11.78, 4.49, 23.83], [-7.85, 2.26, 7.24], [-5.89, 1.13, 7.86], [-7.85, 0.01, 9.4], [-7.85, 2.26, 10.89], [-5.88, 1.13, 11.57], [-7.85, 2.27, 13.33], [-5.89, 1.13, 13.99], [-7.85, 0.0, 15.48], [-7.85, 2.27, 16.97], [-5.89, 1.13, 17.63], [-7.82, 2.26, 19.46], [-5.9, 1.13, 20.16], [-8.13, 6.71, 21.51], [-7.95, 2.29, 23.06], [-5.86, 1.14, 22.92], [-9.81, 5.66, 7.24], [-7.85, 4.53, 7.86], [-9.81, 3.4, 9.4], [-9.81, 5.66, 10.89], [-7.85, 4.53, 11.57], [-9.81, 5.66, 13.33], [-7.85, 4.53, 13.99], [-9.81, 3.4, 15.48], [-9.81, 5.66, 16.97], [-7.85, 4.53, 17.63], [-9.81, 5.64, 19.33], [-7.85, 4.58, 20.1], [-9.85, 3.33, 21.58], [-9.84, 5.7, 23.15], [-7.91, 4.5, 23.61], [-3.93, 2.26, 7.24], [-1.96, 1.13, 7.86], [-3.92, 0.01, 9.4], [-3.93, 2.26, 10.89], [-1.96, 1.13, 11.57], [-3.92, 2.27, 13.33], [-1.96, 1.13, 13.99], [-3.92, 0.0, 15.48], [-3.92, 2.27, 16.97], [-1.96, 1.13, 17.63], [-4.01, 2.24, 19.39], [-2.0, 1.11, 20.06], [-3.61, 6.62, 21.55], [-3.81, 2.28, 23.19], [-1.94, 1.07, 23.88], [-5.89, 5.66, 7.24], [-3.93, 4.53, 7.86], [-5.88, 3.4, 9.4], [-5.89, 5.66, 10.89], [-3.92, 4.53, 11.57], [-5.89, 5.66, 13.33], [-3.92, 4.53, 13.99], [-5.89, 3.4, 15.48], [-5.89, 5.66, 16.97], [-3.92, 4.53, 17.63], [-5.89, 5.74, 19.39], [-3.95, 4.52, 20.09], [-5.86, 3.78, 21.56], [-5.9, 5.56, 23.16], [-3.91, 4.56, 23.8], [-0.0, 2.26, 7.24], [-13.74, 1.13, 7.86], [-15.69, 0.01, 9.4], [-0.0, 2.26, 10.89], [-13.73, 1.13, 11.57], [-0.0, 2.27, 13.33], [-13.73, 1.13, 13.99], [0.0, 0.0, 15.48], [-0.0, 2.27, 16.97], [-13.73, 1.13, 17.63], [-15.67, 2.35, 19.41], [-13.74, 1.18, 20.09], [-0.14, 0.28, 21.48], [-0.07, 2.14, 23.02], [-13.76, 1.08, 23.47], [-1.96, 5.66, 7.24], [-0.0, 4.53, 7.86], [-1.96, 3.4, 9.4], [-1.96, 5.66, 10.89], [-15.69, 4.53, 11.57], [-1.96, 5.66, 13.33], [-0.0, 4.53, 13.99], [-1.96, 3.4, 15.48], [-1.96, 5.66, 16.97], [-0.0, 4.53, 17.63], [-1.91, 5.59, 19.38], [-15.68, 4.57, 20.13], [-2.27, 3.14, 21.63], [-2.0, 5.72, 23.08], [-15.67, 4.51, 22.87], [-4.66, 1.54, 46.52], [-4.56, 4.97, 46.51], [-7.95, 3.6, 46.4], [-1.41, 0.18, 46.28], [-11.49, 4.19, 46.26], [-13.57, 0.81, 46.19], [-10.12, 0.9, 45.33], [-9.8, 3.1, 45.29], [-14.91, 4.31, 45.24], [-4.31, 3.25, 45.14], [-15.23, 6.5, 45.19], [-4.96, 6.65, 45.1], [-12.83, 4.26, 44.5], [-7.39, 4.42, 44.4], [-12.16, 0.87, 44.49], [-7.04, 6.62, 44.33], [-1.95, 1.01, 44.27], [-2.29, 3.21, 44.24], [-5.72, 3.31, 43.44], [-3.66, 6.73, 43.32], [-9.24, 3.94, 43.29], [-0.09, 0.52, 43.18], [-12.43, 5.96, 43.11], [-12.51, 2.58, 43.09], [-6.97, 1.57, 40.76], [-7.01, 5.01, 40.73], [-3.6, 3.68, 40.67], [-10.18, 0.22, 40.49], [-0.06, 4.28, 40.48], [-13.69, 0.9, 40.33], [-1.44, 0.99, 39.59], [-1.76, 3.19, 39.54], [-12.37, 4.37, 39.43], [-7.27, 3.29, 39.37], [-12.03, 6.56, 39.36], [-6.61, 6.7, 39.33], [-14.45, 4.33, 38.7], [-4.19, 4.48, 38.66], [-15.12, 0.94, 38.66], [-4.53, 6.68, 38.59], [-9.6, 1.06, 38.5], [-9.29, 3.26, 38.45], [-5.84, 3.33, 37.7], [-7.91, 6.76, 37.54], [-2.34, 4.0, 37.54], [-11.44, 0.58, 37.36], [-14.84, 6.02, 37.29], [-14.82, 2.66, 37.27], [-4.47, 1.65, 34.98], [-4.45, 5.09, 34.96], [-7.86, 3.74, 34.9], [-1.26, 0.32, 34.72], [-11.4, 4.35, 34.72], [-13.46, 0.99, 34.56], [-10.01, 1.06, 33.81], [-9.69, 3.27, 33.76], [-14.77, 4.45, 33.67], [-4.18, 3.37, 33.59], [-15.11, 6.64, 33.59], [-4.84, 6.79, 33.56], [-12.69, 4.41, 32.93], [-7.26, 4.55, 32.9], [-12.03, 1.03, 32.89], [-6.93, 6.75, 32.83], [-1.84, 1.14, 32.72], [-2.16, 3.34, 32.67], [-5.61, 3.42, 31.92], [-3.54, 0.05, 31.77], [-9.12, 4.1, 31.77], [-0.0, 0.64, 31.59], [-12.29, 6.1, 31.52], [-12.33, 2.74, 31.5], [-6.69, 1.62, 29.0], [-6.81, 5.04, 28.96], [-3.61, 3.9, 28.92], [-10.0, 0.41, 28.99], [-0.01, 4.3, 29.14], [-13.64, 0.93, 28.99], [-1.39, 1.06, 28.08], [-1.66, 3.26, 28.08], [-12.24, 4.43, 28.16], [-7.13, 3.31, 27.61], [-11.94, 6.63, 28.07], [-6.45, 6.74, 27.57], [-14.32, 4.38, 27.42], [-4.02, 4.52, 26.8], [-15.02, 1.0, 27.28], [-4.48, 6.69, 26.52], [-9.57, 1.14, 26.92], [-9.16, 3.32, 26.73], [-5.72, 3.36, 25.88], [-7.89, 0.06, 25.89], [-2.07, 3.94, 25.95], [-11.47, 0.51, 25.98], [-14.83, 6.02, 25.97], [-14.48, 2.71, 25.95]], "relaxed_positions_A": [[-11.77, 2.26, 7.24], [-9.81, 1.13, 7.86], [-11.77, 0.01, 9.4], [-11.78, 2.26, 10.89], [-9.81, 1.13, 11.57], [-11.77, 2.27, 13.33], [-9.81, 1.13, 13.99], [-11.77, 0.0, 15.48], [-11.77, 2.27, 16.97], [-9.81, 1.13, 17.63], [-11.78, 2.23, 19.35], [-9.82, 1.11, 20.07], [-11.68, 6.75, 21.61], [-11.8, 2.31, 23.09], [-9.81, 1.19, 23.81], [-13.74, 5.66, 7.24], [-11.78, 4.53, 7.86], [-13.73, 3.4, 9.4], [-13.74, 5.66, 10.89], [-11.77, 4.53, 11.57], [-13.73, 5.66, 13.33], [-11.77, 4.53, 13.99], [-13.73, 3.4, 15.48], [-13.73, 5.66, 16.97], [-11.77, 4.53, 17.63], [-13.75, 5.69, 19.48], [-11.75, 4.48, 20.05], [-13.52, 3.35, 21.45], [-13.64, 5.67, 22.94], [-11.81, 4.52, 23.74], [-7.85, 2.26, 7.24], [-5.89, 1.13, 7.86], [-7.85, 0.01, 9.4], [-7.85, 2.26, 10.89], [-5.88, 1.13, 11.57], [-7.85, 2.27, 13.33], [-5.89, 1.13, 13.99], [-7.85, 0.0, 15.48], [-7.85, 2.27, 16.97], [-5.89, 1.13, 17.63], [-7.8, 2.3, 19.5], [-5.9, 1.13, 20.14], [-8.08, 6.79, 21.53], [-7.94, 2.26, 23.04], [-5.89, 1.11, 23.01], [-9.81, 5.66, 7.24], [-7.85, 4.53, 7.86], [-9.81, 3.4, 9.4], [-9.81, 5.66, 10.89], [-7.85, 4.53, 11.57], [-9.81, 5.66, 13.33], [-7.85, 4.53, 13.99], [-9.81, 3.4, 15.48], [-9.81, 5.66, 16.97], [-7.85, 4.53, 17.63], [-9.8, 5.63, 19.37], [-7.88, 4.58, 20.1], [-9.92, 3.29, 21.56], [-9.88, 5.71, 23.12], [-7.93, 4.52, 23.4], [-3.93, 2.26, 7.24], [-1.96, 1.13, 7.86], [-3.92, 0.01, 9.4], [-3.93, 2.26, 10.89], [-1.96, 1.13, 11.57], [-3.92, 2.27, 13.33], [-1.96, 1.13, 13.99], [-3.92, 0.0, 15.48], [-3.92, 2.27, 16.97], [-1.96, 1.13, 17.63], [-3.97, 2.22, 19.42], [-1.98, 1.1, 20.05], [-3.71, 6.63, 21.63], [-3.87, 2.21, 23.12], [-1.96, 1.06, 23.79], [-5.89, 5.66, 7.24], [-3.93, 4.53, 7.86], [-5.88, 3.4, 9.4], [-5.89, 5.66, 10.89], [-3.92, 4.53, 11.57], [-5.89, 5.66, 13.33], [-3.92, 4.53, 13.99], [-5.89, 3.4, 15.48], [-5.89, 5.66, 16.97], [-3.92, 4.53, 17.63], [-5.91, 5.71, 19.45], [-3.93, 4.51, 20.08], [-5.66, 3.67, 21.67], [-5.94, 5.6, 23.08], [-3.93, 4.62, 24.18], [-0.0, 2.26, 7.24], [-13.74, 1.13, 7.86], [-15.69, 0.01, 9.4], [-0.0, 2.26, 10.89], [-13.73, 1.13, 11.57], [0.0, 2.27, 13.33], [-13.73, 1.13, 13.99], [0.0, 0.0, 15.48], [0.0, 2.27, 16.97], [-13.73, 1.13, 17.63], [-15.71, 2.32, 19.45], [-13.74, 1.19, 20.08], [-0.15, 0.16, 21.52], [-0.07, 2.2, 23.03], [-13.78, 1.11, 23.47], [-1.96, 5.66, 7.24], [-0.0, 4.53, 7.86], [-1.96, 3.4, 9.4], [-1.96, 5.66, 10.89], [-15.69, 4.53, 11.57], [-1.96, 5.66, 13.33], [0.0, 4.53, 13.99], [-1.96, 3.4, 15.48], [-1.96, 5.66, 16.97], [0.0, 4.53, 17.63], [-1.92, 5.62, 19.41], [-15.66, 4.56, 20.11], [-2.25, 3.28, 21.69], [-1.92, 5.71, 23.03], [-15.64, 4.51, 23.05], [-4.5, 1.48, 46.5], [-4.4, 4.91, 46.49], [-7.78, 3.54, 46.38], [-1.24, 0.13, 46.25], [-11.33, 4.13, 46.24], [-13.41, 0.76, 46.17], [-9.95, 0.85, 45.31], [-9.64, 3.05, 45.27], [-14.74, 4.25, 45.22], [-4.15, 3.19, 45.11], [-15.07, 6.45, 45.17], [-4.8, 6.6, 45.08], [-12.67, 4.21, 44.48], [-7.22, 4.37, 44.38], [-12.0, 0.82, 44.47], [-6.87, 6.56, 44.31], [-1.79, 0.96, 44.25], [-2.12, 3.15, 44.21], [-5.56, 3.25, 43.42], [-3.49, 6.68, 43.29], [-9.08, 3.88, 43.27], [0.08, 0.47, 43.16], [-12.26, 5.9, 43.08], [-12.34, 2.52, 43.07], [-6.81, 1.52, 40.73], [-6.84, 4.96, 40.71], [-3.43, 3.63, 40.65], [-10.01, 0.16, 40.47], [0.11, 4.22, 40.46], [-13.52, 0.84, 40.31], [-1.27, 0.93, 39.56], [-1.6, 3.13, 39.51], [-12.2, 4.31, 39.41], [-7.1, 3.23, 39.34], [-11.87, 6.51, 39.34], [-6.45, 6.65, 39.3], [-14.29, 4.28, 38.67], [-4.02, 4.43, 38.64], [-14.95, 0.89, 38.64], [-4.36, 6.62, 38.56], [-9.44, 1.0, 38.47], [-9.12, 3.2, 38.43], [-5.67, 3.28, 37.67], [-7.74, 6.71, 37.51], [-2.18, 3.94, 37.51], [-11.27, 0.52, 37.34], [-14.68, 5.97, 37.27], [-14.66, 2.61, 37.25], [-4.31, 1.6, 34.96], [-4.28, 5.04, 34.94], [-7.69, 3.69, 34.88], [-1.1, 0.27, 34.7], [-11.23, 4.29, 34.69], [-13.3, 0.94, 34.53], [-9.85, 1.01, 33.78], [-9.53, 3.21, 33.74], [-14.61, 4.39, 33.65], [-4.02, 3.32, 33.57], [-14.95, 6.59, 33.57], [-4.68, 6.73, 33.53], [-12.53, 4.35, 32.9], [-7.1, 4.5, 32.88], [-11.86, 0.98, 32.87], [-6.76, 6.69, 32.8], [-1.68, 1.08, 32.7], [-2.0, 3.29, 32.65], [-5.45, 3.37, 31.9], [-3.38, -0.01, 31.75], [-8.95, 4.05, 31.75], [0.16, 0.59, 31.56], [-12.13, 6.05, 31.5], [-12.16, 2.69, 31.48], [-6.64, 1.54, 28.92], [-6.76, 5.0, 28.88], [-3.7, 3.91, 28.47], [-9.94, 0.33, 28.91], [-0.07, 4.29, 29.08], [-13.55, 0.94, 28.99], [-1.34, 1.06, 28.08], [-1.72, 3.27, 27.93], [-12.26, 4.41, 28.22], [-7.05, 3.24, 27.55], [-11.9, 6.6, 28.01], [-6.35, 6.67, 27.46], [-14.32, 4.37, 27.42], [-3.93, 4.52, 26.04], [-14.97, 1.0, 27.3], [-4.42, 6.73, 26.38], [-9.53, 1.09, 26.83], [-9.15, 3.27, 26.75], [-5.85, 3.29, 25.71], [-7.85, 0.01, 25.81], [-1.79, 3.85, 25.78], [-11.44, 0.45, 25.92], [-14.72, 6.03, 25.97], [-14.38, 2.68, 25.95]], "largest_force_eV_per_A": 0.038}, "run_times": ["structure search with the learned potential PET-MAD and D3 (216 atoms): 377 s on 16 vCPUs (Intel Xeon).", "r²SCAN+rVV10 potentials and edges of a bulk crystal in our DFT code, 2 runs (5 to 48 atoms): 6 to 17 s each on 16 vCPUs (AMD EPYC).", "HSE06 band edges of a bulk crystal in our DFT code (5 atoms): 7 s on 16 vCPUs (AMD EPYC).", "HSE06 band edges of a bulk crystal in our DFT code (48 atoms): 70 s on 60 vCPUs (Intel Xeon).", "r²SCAN+rVV10 relaxation of a slab in our DFT code, 4 runs (96 to 216 atoms): 75 to 4,035 s each on 16 vCPUs (AMD EPYC, Intel Xeon).", "r²SCAN+rVV10 single point of a slab in our DFT code, 3 runs (96 to 216 atoms): 30 to 536 s each on 16 vCPUs (AMD EPYC, Intel Xeon)."]}